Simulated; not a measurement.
{"series": "Adsorption of MoF6 on bixbyite Y₂O₃(111)", "what_changes": "how the surface is ended", "about": "These values are gathered from the members' own records, and the series may have further members that aren't given here. A pair of members is compared in the methods that have both. The methods disagree on it if two put it in opposite orders, each by more than any stated margin, and it's otherwise too close to tell if one is within that margin. Signs are counted likewise. A percentage is null where the mean size is within the margin. Agreement between methods doesn't show that they're right.", "quantities": [{"quantity": "adsorption energy, in eV", "methods_and_checks": ["Plane-wave PAW DFT, with one adsorbate in a periodic slab's cell. A learned potential proposed the poses, r²SCAN+rVV10 relaxed the best, and the other functionals took its lowest structure, which they relaxed again on metals and left as it was elsewhere, so another form may be lower in them. Each value is for the lowest structure found in which the adsorbate stays whole, counted from the clean slab and the free adsorbate, and is negative for binding. A member that reacted in every start, or in effect in its lowest structure, is missing. Reactions weren't searched for and no barrier was calculated, so a member with no remark on a lower product may be only metastable too. Members can also differ in their cell, as each one's coverage shows, and unlike surfaces in their slab's thickness and in how fully they're ended."], "members": [{"member": "bare bixbyite Y₂O₃(111)", "note": "0.5 per nm²; Mo bonded to the surface's O at 1.81 Å; the search also met a lower product of a reaction, at -3.77 eV in r²SCAN+rVV10; its class is unchecked against measurements", "r²SCAN+rVV10": -3.32, "rev-vdW-DF2": -2.84, "RPBE-D3": -2.64, "HSE06-D3": -3.3, "ωB97M-V": -3.33}, {"member": "fluorinated bixbyite Y₂O₃(111), with 3.1 bridging F per nm²", "note": "0.5 per nm²; Mo bonded to the surface's O at 1.75 Å, with 1 Mo–F bond much stretched, with 1 Y–O bond of the slab opened; its class is unchecked against measurements; its own record has a doubt", "r²SCAN+rVV10": -3.07, "rev-vdW-DF2": -2.42, "RPBE-D3": -1.92, "HSE06-D3": -2.98, "ωB97M-V": -3.04}, {"member": "hydroxylated bixbyite Y₂O₃(111), with 3.1 bridging OH per nm²", "note": "0.5 per nm²; Mo bonded to the surface's O at 1.71 Å, with 2 Y–O and 1 O–H bonds of the slab opened, reaching below the outermost atoms; its class is unchecked against measurements", "r²SCAN+rVV10": -3.99, "rev-vdW-DF2": -3.4, "RPBE-D3": -3.16, "HSE06-D3": -4.03, "ωB97M-V": -4.12}], "agreement": {"margin": 0.05, "all methods": {"on_each_member's_sign": {"agree": 3, "disagree": 0}, "on_each_pair's_order": {"agree": 3, "disagree": 0}}, "rev-vdW-DF2 against r²SCAN+rVV10": {"on_each_member's_sign": {"agree": 3, "disagree": 0}, "on_each_pair's_order": {"agree": 3, "disagree": 0}, "mean_difference": 0.573, "mean_absolute_difference_as_percent_of_the_mean_size": 16.6, "mean_absolute_difference_in_changes_between_members_as_percent_of_their_mean_size": 18.5}, "RPBE-D3 against r²SCAN+rVV10": {"on_each_member's_sign": {"agree": 3, "disagree": 0}, "on_each_pair's_order": {"agree": 3, "disagree": 0}, "mean_difference": 0.887, "mean_absolute_difference_as_percent_of_the_mean_size": 25.6, "mean_absolute_difference_in_changes_between_members_as_percent_of_their_mean_size": 51.1}, "HSE06-D3 against r²SCAN+rVV10": {"on_each_member's_sign": {"agree": 3, "disagree": 0}, "on_each_pair's_order": {"agree": 3, "disagree": 0}, "mean_difference": 0.0233, "mean_absolute_difference_as_percent_of_the_mean_size": 1.4, "mean_absolute_difference_in_changes_between_members_as_percent_of_their_mean_size": 14.1}, "ωB97M-V against r²SCAN+rVV10": {"on_each_member's_sign": {"agree": 3, "disagree": 0}, "on_each_pair's_order": {"agree": 3, "disagree": 0}, "mean_difference": -0.0367, "mean_absolute_difference_as_percent_of_the_mean_size": 1.6, "mean_absolute_difference_in_changes_between_members_as_percent_of_their_mean_size": 17.4}}}]}